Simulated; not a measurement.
{"formula": "CmCuZnP2", "space_group": "P3m1", "property": "magnetic ground state among collinear orders", "method": {"name": "r²SCAN", "program": "dft", "known_error": "On compounds of Ce, Yb and the actinides in our tests, it told rightly whether a magnet has a net moment or is an antiferromagnet in 29 of 41, and gave moments to 30 of 43 that have no magnetic order."}, "notes": ["The moments are spins alone, and a site's is that within a sphere whose radius is about 0.4 of its atom's shortest bond.", "A label such as P2 counts that element's sites, in the structure's order.", "The values with spin–orbit coupling rest on a further run, with no atom moved and the spins started along c. All the others leave it out.", "The polarisation is averaged over about 0.1 eV.", "Nearly all the compounds of Cm from which the hull is built are copies of like elements' compounds, so a missing competing phase is likelier than usual.", "r²SCAN can choose the wrong magnetic order in a metal."], "caution": "Some of these results are doubtful; see the notes after them.", "structure": {"cell": {"a": 3.982, "c": 6.606}, "sites": [["Cm", "1a", 0, 0, 0], ["Cu", "1b", "1/3", "2/3", 0.3475], ["Zn", "1c", "2/3", "1/3", 0.6094], ["P", "1b", "1/3", "2/3", 0.7253], ["P", "1c", "2/3", "1/3", 0.2467]], "relaxed_in": "r²SCAN", "starting_structure": "a guess, made by putting other elements into another crystal's structure, with its cell estimated from like compounds, by learned potentials and a fit to DFT's volumes"}, "values": {"magnetic_order": "ferromagnetic", "kind_of_order_is_decided_in_this_method": false, "net_moment_μB_per_formula_unit": 7.0, "magnetisation_T": 0.9, "site_moments_μB": {"Cm": 6.69, "P2": -0.03}, "spin_polarisation_at_fermi_level_percent": 100, "whole_band_gap_of_the_insulating_spin_eV": 0.92, "with_spin_orbit": {"sizes_of_spin_moments_μB": {"Cm": 6.52}, "net_spin_moment_μB_per_formula_unit": 6.83}, "without_it_on_the_same_k_points": {"sizes_of_spin_moments_μB": {"Cm": 6.69}, "net_spin_moment_μB_per_formula_unit": 7.0}, "list_of_orders": [{"order": "parallel spins", "energy_meV_per_magnetic_atom": 0}, {"order": "spins opposed in 2/3 of the Cm–Cm pairs at 3.98 Å, all at 6.61 Å and 2/3 at 6.90 Å", "energy_meV_per_magnetic_atom": 3.1}, {"order": "spins opposed in 2/3 of the Cm–Cm pairs at 3.98 Å, all at 6.61 Å and 1/3 at 6.90 Å", "energy_meV_per_magnetic_atom": 3.2}, {"order": "spins opposed in 2/3 of the Cm–Cm pairs at 3.98 Å, none at 6.61 Å and 1/3 at 6.90 Å", "energy_meV_per_magnetic_atom": 4.2}]}, "ground_state": {"method": "r²SCAN", "program": "dft", "energy_above_hull_meV_per_atom": 0}, "notes_on_the_results": {"notes": ["By their coarse meshes of k-points, the list's energies can be several meV off.", "The magnetic order is undecided, since the lowest states are too close to rank with confidence. One of them has opposed spins and no net moment, and the values are for another.", "This is the lowest state found from six collinear starts. The list's distances and energies, per Cm, are from rougher runs with fewer k-points, on the structure relaxed from parallel spins. With the full k-points, and relaxed only where that promised a gain, the best other state lies 2.6 meV per Cm higher. The gap depends on the order: in r²SCAN and on the same k-points, another state, with opposed spins and no net moment, has a gap of 0.25 eV. The list leaves out further states, from +4.9 up.", "It is a half-metal, with its gap in the minority spin."]}}